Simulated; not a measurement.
{"material": "Fm-3m LaBi(100) on Pnma Mg₂SiO₄(100)", "family": "metals on semiconductors and insulators", "design": {"substrate": "Mg2SiO4", "film": "LaBi", "fit": 1}, "method": "One abrupt interface between two stoichiometric slabs in vacuum, at 0 K, with the film strained to the substrate. Indices are on the axes of each space group's standard setting. Each crystal was relaxed beforehand in r²SCAN+rVV10 in VASP. The learned potential PET-MAD ranked its faces and endings, and with D3 chose the arrangement, and but for magnetic metals and some other magnets set the film's thinning and inner displacements and each slab's far face, which DFT holds as they are. r²SCAN+rVV10 in our DFT code (PAW, 480 eV, dipole correction) relaxed up to 6 Å on each side of the interface, and the same atoms of each slab alone, for up to three pairs of endings. The values are those of the pair with the highest work of separation less the cost of its two cuts, which is the potential's less what the bare slabs gain in DFT. Band edges are those of the unstrained bulk crystals in HSE06, plus any spin–orbit shift from r²SCAN in VASP, lined up by the atoms' potentials in each slab's middle, and followed to the interface along any field there.", "check_against_measurements": {"summary": "The barriers were compared with published measurements on 249 pairs, whatever face was measured and with a pair's two barriers related by its measured gap, and were 0.45 eV off for electrons and 0.53 for holes (root mean square), with the largest misses on wide gaps. Their differences between two substrates under one metal beat predicting none, though for electrons only narrowly without the gaps of over 5 eV, but those between two metals on one substrate didn't: they were 0.44 eV off against 0.38, though 70% of those measured at 0.2 eV or more had the right sign. The works were compared with those of 62 pairs, mostly from liquid drops on ceramics or glass and then raised by 28% (the median by which the solid metals' calculated surface energies exceed their liquids' measured surface tensions), and were 0.76 J/m² too high on average, most of all on nitrides, SiC and diamond, and their differences were worse than predicting none (1.04 against 0.54 J/m²). The dipole is unchecked. Where two metals' barriers were calculated to differ by 0.65 eV or more, the measured difference was typically a third of that, so a ranking of metals is the calculation's, and may not hold in real contacts. The 25 electron barriers that were calculated at 0.6 eV or less, with 1.5 eV or more for holes, were 0.5 eV too low on average. About a fifth of the library was added after this comparison: most of its magnets, ordered alloys and semimetals, every crystal of over 24 atoms, and those with Pr, Nd or a noble gas. Eleven electron barriers with those metals, seven of them Cr's, were then 0.77 eV off, or 0.43 without Cr on BN, which was 2.2 eV too low. Three more were stopped unfinished.", "properties": {"electron barrier": {"bar": "missed, with an error in a change of substrate of 0.63 eV, against a bar of 0.40 and 1.31 for predicting no change", "least_change_taken_as_resolved": "0.65 eV"}, "hole barrier": {"bar": "missed, with an error in a change of substrate of 0.80 eV, against a bar of 0.40 and 1.71 for predicting no change", "least_change_taken_as_resolved": "0.8 eV"}}, "failed": {"a barrier's change between two metals on one substrate": "an error of 0.44 eV, against a bar of 0.40 and 0.38 for predicting no change", "work of separation": "an error in a change of 1.04 J/m², against a bar of 0.45 and 0.54 for predicting no change"}}, "known_limit": "Against measurements of liquid metals on crystals with a gap, this method's works of separation did worse than predicting no change. They are those of ideal, clean faces, and can be many times the measured ones, above all on diamond, SiC and nitrides.", "warnings": ["Only those faces of Mg₂SiO₄ that have small cells were tried, so it may have one of lower energy.", "Nothing tests how far the two crystals would react in time, or whether this interface could be grown. Other faces, endings or oxygen contents can give very different values."], "caution": "Some of these results are doubtful; see the notes after them.", "substrate": {"formula": "Mg2SiO4", "space_group": "Pnma", "lattice_lengths_A": [10.116, 5.941, 4.739], "face": "(100)", "cells_in_the_ending": 1, "outer_planes_before_relaxing": "Mg, O₂ at 0.6 Å, SiO at 1.3 Å, O at 1.7 Å", "on_the_relaxed_bare_face": "each element's outermost atom lies at a depth of 0.0 Å for Mg, 0.2 Å for O and 0.9 Å for Si", "hse06_gap_eV": 6.78, "r2scan_rvv10_gap_without_spin_orbit_coupling_eV": 5.67, "spin_orbit_coupling_included": false, "bare_ionisation_energy_eV": 6.58, "bare_electron_affinity_eV": -0.2}, "film": {"formula": "LaBi", "space_group": "Fm-3m", "lattice_lengths_A": [6.63, 6.63, 6.63], "face": "(100)", "cells_in_the_ending": 1, "outer_planes_before_relaxing": "LaBi, LaBi at 3.3 Å", "on_the_relaxed_bare_face": "each element's outermost atom lies at a depth of 0.0 Å for Bi and 0.2 Å for La", "note": "The lattice lengths are the unstrained crystal's, and the bare levels the strained film's.", "bare_work_function_eV": 3.72}, "fit": "4 cells of LaBi(100) on 3 of Mg₂SiO₄(100), with [011] along [001], in 84.5 Å² and 200 atoms; the film is strained by +1.1% and −5.0% in the plane and +0.4% along its normal", "values": {"electron_barrier_eV": 2.51, "hole_barrier_eV": 4.27, "work_of_separation_J_per_m2": 1.08, "shortest_distance_across_A": 2.58, "interface_dipole_eV": 1.41}, "standard_errors": {}, "definitions": {"electron_barrier_eV": "The substrate's conduction edge less the Fermi level.", "hole_barrier_eV": "The Fermi level less the substrate's valence edge.", "work_of_separation_J_per_m2": "The energy to part the interface into two relaxed slabs, with the film still strained.", "shortest_distance_across_A": "The shortest distance between an atom of the substrate and one of the film.", "interface_dipole_eV": "How far joining raises the film's levels against the substrate's, from where a common vacuum level puts them."}, "search": ["the learned potential PET-MAD, with D3's dispersion, relaxed 32 placings, and has a work of separation of 1.11 J/m² for this one", "Mg₂SiO₄ ends, before relaxing and in one cell of its face, in Mg, O₂ at 0.6 Å, SiO at 1.3 Å, O at 1.7 Å", "LaBi ends, before relaxing and in one cell of its face, in LaBi, LaBi at 3.3 Å"], "other_endings": [], "bonding": "shortest distance across 2.58 Å (La–O, the film's atom first); contacts within 1.17 times their covalent radii and 0.7 Å of both atoms' shortest: La–O 4.7 per nm² at 2.58–2.66 Å, Bi–Mg 3.6 per nm² at 2.76–3.25 Å, La–Si 1.2 per nm² at 3.24 Å, La–Mg 2.4 per nm² at 3.31–3.32 Å", "structure": {"cell_A": [[4.739, 0.0, 0.0], [0.0, 17.822, 0.0], [0.0, 0.0, 44.8]], "symbols": "Mg O O Si O O Mg Mg O O Si O O Mg Mg O O Si O O Mg Mg O O Si O O Mg Mg O O Si O O Mg Mg O O Si O O Mg Mg O O Si O O Mg Mg O O Si O O Mg Mg O O Si O O Mg Mg O O Si O O Mg Mg O O Si O O Mg Mg O O Si O O Mg Mg O O Si O O Mg Mg O O Si O O Mg Mg O O Si O O Mg Mg O O Si O O Mg Mg O O Si O O Mg Mg O O Si O O Mg Mg O O Si O O Mg Mg O O Si O O Mg Mg O O Si O O Mg Mg O O Si O O Mg Mg O O Si O O Mg Mg O O Si O O Mg La Bi La Bi La Bi La Bi La Bi La Bi La Bi La Bi La Bi La Bi La Bi La Bi La Bi La Bi La Bi La Bi", "substrate_atoms": 168, "positions_from_the_learned_potential_A": [[2.18, 4.46, 6.61], [1.32, 0.15, 6.82], [1.33, 2.82, 6.82], [1.98, 1.49, 7.5], [3.56, 1.49, 7.65], [3.47, 4.46, 8.0], [4.7, 2.93, 8.48], [4.7, 0.05, 8.48], [1.27, 1.49, 9.02], [1.12, 4.46, 9.4], [2.72, 4.46, 9.5], [3.43, 5.75, 10.19], [3.43, 3.16, 10.19], [2.39, 1.49, 10.73], [0.05, 4.46, 11.3], [1.06, 0.19, 11.91], [1.06, 2.78, 11.91], [0.35, 1.49, 12.61], [3.47, 1.49, 12.64], [3.69, 4.46, 13.02], [2.37, 2.97, 13.56], [2.37, 0.0, 13.56], [1.05, 1.49, 14.11], [1.27, 4.46, 14.49], [4.39, 4.46, 14.52], [3.68, 5.75, 15.22], [3.68, 3.16, 15.22], [4.7, 1.49, 15.83], [2.33, 4.46, 16.36], [1.31, 0.19, 16.97], [1.31, 2.78, 16.97], [2.02, 1.49, 17.67], [3.64, 1.49, 17.7], [3.42, 4.46, 18.07], [0.0, 2.97, 18.62], [0.0, 0.0, 18.62], [1.32, 1.49, 19.17], [1.1, 4.46, 19.55], [2.72, 4.46, 19.57], [3.43, 5.75, 20.28], [3.43, 3.16, 20.28], [2.41, 1.47, 20.87], [0.04, 4.45, 21.4], [1.06, 0.18, 22.0], [1.05, 2.77, 21.99], [0.34, 1.47, 22.68], [3.47, 1.48, 22.78], [3.65, 4.46, 23.11], [2.34, 2.99, 23.66], [2.33, 17.78, 23.72], [1.08, 1.49, 24.17], [1.22, 4.46, 24.5], [4.37, 4.46, 24.59], [3.68, 5.74, 25.34], [3.68, 3.17, 25.34], [4.71, 1.56, 25.72], [2.18, 10.4, 6.61], [1.32, 6.09, 6.82], [1.33, 8.76, 6.82], [1.98, 7.43, 7.5], [3.56, 7.43, 7.65], [3.47, 10.4, 8.0], [4.7, 8.87, 8.48], [4.7, 5.99, 8.48], [1.27, 7.43, 9.02], [1.12, 10.4, 9.4], [2.72, 10.4, 9.5], [3.43, 11.69, 10.19], [3.43, 9.1, 10.19], [2.39, 7.43, 10.73], [0.05, 10.4, 11.3], [1.06, 6.13, 11.91], [1.06, 8.72, 11.91], [0.35, 7.43, 12.61], [3.47, 7.43, 12.64], [3.69, 10.4, 13.02], [2.37, 8.91, 13.56], [2.37, 5.94, 13.56], [1.05, 7.43, 14.11], [1.27, 10.4, 14.49], [4.39, 10.4, 14.52], [3.68, 11.69, 15.22], [3.68, 9.1, 15.22], [4.7, 7.43, 15.83], [2.33, 10.4, 16.36], [1.31, 6.13, 16.97], [1.31, 8.72, 16.97], [2.02, 7.43, 17.67], [3.64, 7.43, 17.7], [3.42, 10.4, 18.07], [0.0, 8.91, 18.62], [0.0, 5.94, 18.62], [1.32, 7.43, 19.17], [1.1, 10.4, 19.55], [2.72, 10.4, 19.57], [3.43, 11.69, 20.28], [3.43, 9.1, 20.28], [2.42, 7.44, 20.86], [0.03, 10.42, 21.46], [1.05, 6.13, 21.98], [1.06, 8.72, 21.98], [0.34, 7.43, 22.66], [3.47, 7.42, 22.77], [3.67, 10.34, 23.22], [2.33, 8.95, 23.69], [2.33, 5.92, 23.65], [1.08, 7.42, 24.16], [1.23, 10.37, 24.56], [4.38, 10.41, 24.74], [3.73, 11.78, 25.32], [3.74, 9.07, 25.51], [4.7, 7.37, 25.7], [2.18, 16.34, 6.61], [1.32, 12.03, 6.82], [1.33, 14.7, 6.82], [1.98, 13.37, 7.5], [3.56, 13.37, 7.65], [3.47, 16.34, 8.0], [4.7, 14.81, 8.48], [4.7, 11.93, 8.48], [1.27, 13.37, 9.02], [1.12, 16.34, 9.4], [2.72, 16.34, 9.5], [3.43, 17.63, 10.19], [3.43, 15.04, 10.19], [2.39, 13.37, 10.73], [0.05, 16.34, 11.3], [1.06, 12.07, 11.91], [1.06, 14.67, 11.91], [0.35, 13.37, 12.61], [3.47, 13.37, 12.64], [3.69, 16.34, 13.02], [2.37, 14.85, 13.56], [2.37, 11.88, 13.56], [1.05, 13.37, 14.11], [1.27, 16.34, 14.49], [4.39, 16.34, 14.52], [3.68, 17.64, 15.22], [3.68, 15.04, 15.22], [4.7, 13.37, 15.83], [2.33, 16.34, 16.36], [1.31, 12.07, 16.97], [1.31, 14.67, 16.97], [2.02, 13.37, 17.67], [3.64, 13.37, 17.7], [3.42, 16.34, 18.07], [0.0, 14.85, 18.62], [0.0, 11.88, 18.62], [1.32, 13.37, 19.17], [1.1, 16.34, 19.55], [2.72, 16.34, 19.57], [3.43, 17.64, 20.28], [3.43, 15.04, 20.28], [2.42, 13.37, 20.9], [0.02, 16.31, 21.47], [1.08, 12.07, 22.03], [1.08, 14.67, 22.04], [0.38, 13.37, 22.73], [3.5, 13.37, 22.77], [3.68, 16.39, 23.27], [2.39, 14.88, 23.77], [2.38, 11.85, 23.74], [1.14, 13.36, 24.21], [1.24, 16.36, 24.6], [4.39, 16.32, 24.79], [3.75, 17.67, 25.54], [3.75, 14.93, 25.37], [0.06, 13.34, 25.8], [0.75, 11.23, 38.06], [3.12, 13.46, 38.19], [3.12, 13.46, 34.88], [0.75, 11.22, 34.84], [0.73, 11.22, 31.57], [3.1, 13.47, 31.68], [3.02, 13.49, 28.57], [0.71, 11.37, 28.28], [0.75, 6.78, 38.06], [3.12, 9.0, 38.19], [3.12, 9.0, 34.88], [0.75, 6.77, 34.84], [0.75, 6.77, 31.5], [3.11, 9.02, 31.45], [3.07, 9.22, 27.99], [0.84, 6.82, 28.25], [0.75, 2.32, 38.06], [3.12, 4.55, 38.19], [3.12, 4.54, 34.88], [0.75, 2.31, 34.84], [0.75, 2.34, 31.51], [3.12, 4.55, 31.41], [3.16, 4.53, 27.6], [0.82, 2.26, 28.25], [0.75, 15.69, 38.06], [3.12, 0.09, 38.19], [3.12, 0.09, 34.88], [0.75, 15.68, 34.84], [0.73, 15.71, 31.6], [3.11, 0.09, 31.48], [3.07, 17.71, 28.07], [0.71, 15.6, 28.35]], "relaxed_positions_A": [[2.18, 4.46, 6.61], [1.32, 0.15, 6.82], [1.33, 2.82, 6.82], [1.98, 1.49, 7.5], [3.56, 1.49, 7.65], [3.47, 4.46, 8.0], [4.7, 2.93, 8.48], [4.7, 0.05, 8.48], [1.27, 1.49, 9.02], [1.12, 4.46, 9.4], [2.72, 4.46, 9.5], [3.43, 5.75, 10.19], [3.43, 3.16, 10.19], [2.39, 1.49, 10.73], [0.05, 4.46, 11.3], [1.06, 0.19, 11.91], [1.06, 2.78, 11.91], [0.35, 1.49, 12.61], [3.47, 1.49, 12.64], [3.69, 4.46, 13.02], [2.37, 2.97, 13.56], [2.37, 0.0, 13.56], [1.05, 1.49, 14.11], [1.27, 4.46, 14.49], [4.39, 4.46, 14.52], [3.68, 5.75, 15.22], [3.68, 3.16, 15.22], [4.7, 1.49, 15.83], [2.33, 4.46, 16.36], [1.31, 0.19, 16.97], [1.31, 2.78, 16.97], [2.02, 1.49, 17.67], [3.64, 1.49, 17.7], [3.42, 4.46, 18.07], [0.0, 2.97, 18.62], [0.0, 0.0, 18.62], [1.32, 1.49, 19.17], [1.1, 4.46, 19.55], [2.72, 4.46, 19.57], [3.43, 5.75, 20.28], [3.43, 3.16, 20.28], [2.41, 1.47, 20.87], [0.04, 4.45, 21.4], [1.06, 0.18, 22.0], [1.05, 2.78, 21.99], [0.35, 1.47, 22.68], [3.48, 1.48, 22.79], [3.65, 4.46, 23.12], [2.34, 3.0, 23.66], [2.33, 17.78, 23.73], [1.09, 1.49, 24.18], [1.23, 4.46, 24.51], [4.38, 4.46, 24.59], [3.69, 5.74, 25.35], [3.68, 3.18, 25.35], [4.71, 1.55, 25.71], [2.18, 10.4, 6.61], [1.32, 6.09, 6.82], [1.33, 8.76, 6.82], [1.98, 7.43, 7.5], [3.56, 7.43, 7.65], [3.47, 10.4, 8.0], [4.7, 8.87, 8.48], [4.7, 5.99, 8.48], [1.27, 7.43, 9.02], [1.12, 10.4, 9.4], [2.72, 10.4, 9.5], [3.43, 11.69, 10.19], [3.43, 9.1, 10.19], [2.39, 7.43, 10.73], [0.05, 10.4, 11.3], [1.06, 6.13, 11.91], [1.06, 8.72, 11.91], [0.35, 7.43, 12.61], [3.47, 7.43, 12.64], [3.69, 10.4, 13.02], [2.37, 8.91, 13.56], [2.37, 5.94, 13.56], [1.05, 7.43, 14.11], [1.27, 10.4, 14.49], [4.39, 10.4, 14.52], [3.68, 11.69, 15.22], [3.68, 9.1, 15.22], [4.7, 7.43, 15.83], [2.33, 10.4, 16.36], [1.31, 6.13, 16.97], [1.31, 8.72, 16.97], [2.02, 7.43, 17.67], [3.64, 7.43, 17.7], [3.42, 10.4, 18.07], [0.0, 8.91, 18.62], [0.0, 5.94, 18.62], [1.32, 7.43, 19.17], [1.1, 10.4, 19.55], [2.72, 10.4, 19.57], [3.43, 11.69, 20.28], [3.43, 9.1, 20.28], [2.41, 7.44, 20.87], [0.02, 10.42, 21.46], [1.05, 6.13, 21.98], [1.06, 8.73, 21.99], [0.35, 7.43, 22.67], [3.48, 7.42, 22.78], [3.67, 10.34, 23.24], [2.33, 8.95, 23.7], [2.34, 5.92, 23.65], [1.09, 7.42, 24.16], [1.23, 10.37, 24.57], [4.38, 10.42, 24.75], [3.73, 11.79, 25.33], [3.73, 9.09, 25.54], [4.7, 7.38, 25.7], [2.18, 16.34, 6.61], [1.32, 12.03, 6.82], [1.33, 14.7, 6.82], [1.98, 13.37, 7.5], [3.56, 13.37, 7.65], [3.47, 16.34, 8.0], [4.7, 14.81, 8.48], [4.7, 11.93, 8.48], [1.27, 13.37, 9.02], [1.12, 16.34, 9.4], [2.72, 16.34, 9.5], [3.43, 17.63, 10.19], [3.43, 15.04, 10.19], [2.39, 13.37, 10.73], [0.05, 16.34, 11.3], [1.06, 12.07, 11.91], [1.06, 14.67, 11.91], [0.35, 13.37, 12.61], [3.47, 13.37, 12.64], [3.69, 16.34, 13.02], [2.37, 14.85, 13.56], [2.37, 11.88, 13.56], [1.05, 13.37, 14.11], [1.27, 16.34, 14.49], [4.39, 16.34, 14.52], [3.68, 17.64, 15.22], [3.68, 15.04, 15.22], [4.7, 13.37, 15.83], [2.33, 16.34, 16.36], [1.31, 12.07, 16.97], [1.31, 14.67, 16.97], [2.02, 13.37, 17.67], [3.64, 13.37, 17.7], [3.42, 16.34, 18.07], [0.0, 14.85, 18.62], [0.0, 11.88, 18.62], [1.32, 13.37, 19.17], [1.1, 16.34, 19.55], [2.72, 16.34, 19.57], [3.43, 17.64, 20.28], [3.43, 15.04, 20.28], [2.42, 13.37, 20.9], [0.02, 16.32, 21.48], [1.07, 12.07, 22.03], [1.08, 14.67, 22.03], [0.38, 13.37, 22.73], [3.5, 13.37, 22.77], [3.67, 16.39, 23.27], [2.38, 14.88, 23.77], [2.38, 11.85, 23.74], [1.14, 13.36, 24.21], [1.23, 16.36, 24.6], [4.38, 16.32, 24.79], [3.73, 17.66, 25.56], [3.74, 14.93, 25.37], [0.07, 13.35, 25.79], [0.73, 11.24, 38.1], [3.1, 13.46, 38.23], [3.1, 13.46, 34.92], [0.73, 11.23, 34.88], [0.72, 11.2, 31.61], [3.09, 13.46, 31.7], [3.03, 13.48, 28.57], [0.71, 11.35, 28.27], [0.73, 6.78, 38.1], [3.1, 9.01, 38.23], [3.1, 9.0, 34.92], [0.73, 6.77, 34.88], [0.72, 6.76, 31.53], [3.1, 9.0, 31.5], [3.08, 9.17, 28.03], [0.8, 6.8, 28.27], [0.73, 2.33, 38.1], [3.1, 4.55, 38.23], [3.1, 4.55, 34.92], [0.73, 2.32, 34.88], [0.73, 2.34, 31.54], [3.1, 4.55, 31.44], [3.13, 4.52, 27.59], [0.79, 2.26, 28.27], [0.73, 15.69, 38.1], [3.1, 0.1, 38.23], [3.1, 0.09, 34.92], [0.73, 15.68, 34.88], [0.72, 15.72, 31.62], [3.1, 0.1, 31.53], [3.08, 17.73, 28.1], [0.71, 15.59, 28.31]], "largest_force_eV_per_A": 0.047}, "notes_on_the_results": {"warnings": ["LaBi has few states at its Fermi level, which its faces, strain or doping can therefore move, and it's calculated without spin–orbit coupling."]}, "run_times": ["structure search with the learned potential PET-MAD and D3 (200 atoms): 598 s on 16 vCPUs (AMD EPYC).", "r²SCAN+rVV10 potentials and edges of a bulk crystal in our DFT code (28 atoms): 7 s on 16 vCPUs (Intel Xeon).", "HSE06 band edges of a bulk crystal in our DFT code (28 atoms): 14 s on 16 vCPUs (Intel Xeon).", "r²SCAN+rVV10 relaxation of a slab in our DFT code, 3 runs (32 to 200 atoms): 33 to 627 s each on 16 vCPUs (AMD EPYC).", "r²SCAN+rVV10 single point of a slab in our DFT code, 2 runs (168 to 200 atoms): 172 to 788 s each on 60 vCPUs (AMD EPYC, Intel Xeon).", "r²SCAN+rVV10 single point of a slab in our DFT code (32 atoms): 120 s on 16 vCPUs (Intel Xeon)."]}